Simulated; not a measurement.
{"material": "R3m ZrCl₂(0001) on P4₁2₁2 SiO₂(101)", "family": "junctions of semiconductors and insulators", "design": {"substrate": "SiO2 P4_12_12", "film": "ZrCl2", "fit": 1}, "method": "One abrupt interface between two stoichiometric slabs in vacuum, at 0 K, with the film strained to the substrate. Indices are on the axes of each space group's standard setting. Each crystal was relaxed beforehand in r²SCAN+rVV10 in VASP. The learned potential PET-MAD ranked its faces and endings, and with D3 chose the arrangement, and but for magnetic metals and some other magnets set the film's thinning and inner displacements and each slab's far face, which DFT holds as they are. r²SCAN+rVV10 in our DFT code (PAW, 480 eV, dipole correction) relaxed up to 6 Å on each side of the interface, and the same atoms of each slab alone, for up to three pairs of endings. The values are those of the pair with the highest work of separation less the cost of its two cuts, which is the potential's less what the bare slabs gain in DFT. Band edges are those of the unstrained bulk crystals in HSE06, plus any spin–orbit shift from r²SCAN in VASP, lined up by the atoms' potentials in each slab's middle, and followed to the interface along any field there.", "check_against_measurements": {"summary": "The valence offsets were compared with published measurements on 103 pairs, whatever face was measured, and the conduction offsets on 40, many of them derived from measured gaps. They were 0.91 and 0.93 eV off (root mean square). Half of the valence offsets were within 0.38 eV, but 19 missed by over 1 eV, and the worst by 3.9 eV. Sorted afterwards, those with a face that is said to be made neutral by a partly filled plane, or with a warning of a field, did no better than predicting no change, and those with a gap of over 6 eV were about 1.2 eV off. The work and the dipole are unchecked. About a fifth of the library was added after this comparison: most of its magnets, ordered alloys and semimetals, every crystal of over 24 atoms, and those with Pr, Nd or a noble gas.", "properties": {"valence offset": {"bar": "missed, with a mean error in a change of 0.92 eV, against a bar of 0.35 and 1.76 for predicting no change", "least_change_taken_as_resolved": "0.95 eV"}, "conduction offset": {"bar": "missed, with a mean error in a change of 0.70 eV, against a bar of 0.35 and 1.42 for predicting no change", "least_change_taken_as_resolved": "0.95 eV"}}}, "known_limit": "Our DFT code often warns that a k-mesh, which is shifted off Γ, lacks the crystal's symmetry. For 107 bulk crystals with that warning, the HSE06 gaps were within 0.1 eV of VASP's. Its effect on the slabs is untested.", "warnings": ["Nothing tests how far the two crystals would react in time, or whether this interface could be grown. Other faces, endings or oxygen contents can give very different values."], "caution": "Some of these results are doubtful; see the notes after them.", "substrate": {"formula": "SiO2", "space_group": "P4_12_12", "lattice_lengths_A": [4.954, 4.954, 6.855], "face": "(101)", "cells_in_the_ending": 1, "outer_planes_before_relaxing": "O, SiO at 1.5 Å, SiO₂ at 2.0 Å, SiO₂ at 2.5 Å", "on_the_relaxed_bare_face": "each element's outermost atom lies at a depth of 0.0 Å for O and 1.1 Å for Si", "hse06_gap_eV": 7.56, "r2scan_rvv10_gap_without_spin_orbit_coupling_eV": 6.27, "spin_orbit_coupling_included": false, "bare_ionisation_energy_eV": 11.49, "bare_electron_affinity_eV": 3.93}, "film": {"formula": "ZrCl2", "space_group": "R3m", "lattice_lengths_A": [3.389, 3.389, 19.423], "face": "(0001)", "cells_in_the_ending": 1, "outer_planes_before_relaxing": "Cl, Zr at 1.7 Å", "on_the_relaxed_bare_face": "each element's outermost atom lies at a depth of 0.0 Å for Cl and 1.8 Å for Zr", "note": "The lattice lengths are the unstrained crystal's, and the bare levels the strained film's.", "hse06_gap_eV": 1.37, "r2scan_rvv10_gap_without_spin_orbit_coupling_eV": 1.02, "spin_orbit_coupling_included": true, "bare_ionisation_energy_eV": 4.23, "bare_electron_affinity_eV": 2.87}, "fit": "9 cells of ZrCl₂(0001) on 2 of SiO₂(101), with [1-210] along [1-1-1], in 83.8 Å² and 228 atoms; the film is strained by −2.5% and −3.9% in the plane and +1.8% along its normal", "values": {"valence_offset_eV": 4.33, "conduction_offset_eV": -1.85, "work_of_separation_J_per_m2": 0.31, "shortest_distance_across_A": 2.72, "interface_dipole_eV": -2.92, "alignment": "straddling (type I), with the lower conduction edge in ZrCl₂ and the higher valence edge in ZrCl₂"}, "standard_errors": {"valence_offset_eV": 0.07, "conduction_offset_eV": 0.07, "interface_dipole_eV": 0.07}, "definitions": {"valence_offset_eV": "The film's valence edge less the substrate's.", "conduction_offset_eV": "The film's conduction edge less the substrate's.", "work_of_separation_J_per_m2": "The energy to part the interface into two relaxed slabs, with the film still strained.", "shortest_distance_across_A": "The shortest distance between an atom of the substrate and one of the film.", "interface_dipole_eV": "How far joining raises the film's levels against the substrate's, from where a common vacuum level puts them.", "standard_errors": "Rough allowances for tied endings, a field in a slab, charge in r²SCAN's bands or a semimetal's gap on the k-mesh. They aren't statistical, and leave out the method's own error."}, "search": ["the learned potential PET-MAD, with D3's dispersion, relaxed 32 placings, and has a work of separation of 0.37 J/m² for this one", "SiO₂ ends, before relaxing and in one cell of its face, in O, SiO at 1.5 Å, SiO₂ at 2.0 Å, SiO₂ at 2.5 Å", "ZrCl₂ ends, before relaxing and in one cell of its face, in Cl, Zr at 1.7 Å"], "other_endings": [], "bonding": "shortest distance across 2.72 Å (Cl–O, the film's atom first); contacts within 1.17 times their covalent radii and 0.7 Å of both atoms' shortest: none", "structure": {"cell_A": [[4.954, 8.458, 0.0], [-4.954, 8.458, 0.0], [0.0, 0.0, 60.48]], "symbols": "O Si O O Si O O Si O O Si O O Si O O Si O O Si O O Si O O Si O O Si O O Si O O Si O O Si O O Si O O Si O O Si O O Si O O Si O O Si O O Si O O Si O O Si O O Si O O Si O O Si O O Si O O Si O O Si O O Si O O Si O O Si O O Si O O Si O O Si O O Si O O Si O O Si O O Si O O Si O O Si O Cl Zr Cl Cl Zr Cl Cl Zr Cl Cl Zr Cl Cl Zr Cl Cl Zr Cl Cl Zr Cl Cl Zr Cl Cl Zr Cl Cl Zr Cl Cl Zr Cl Cl Zr Cl Cl Zr Cl Cl Zr Cl Cl Zr Cl Cl Zr Cl Cl Zr Cl Cl Zr Cl Cl Zr Cl Cl Zr Cl Cl Zr Cl Cl Zr Cl Cl Zr Cl Cl Zr Cl Cl Zr Cl Cl Zr Cl Cl Zr Cl Cl Zr Cl Cl Zr Cl Cl Zr Cl Cl Zr Cl Cl Zr Cl Cl Zr Cl Cl Zr Cl Cl Zr Cl Cl Zr Cl", "substrate_atoms": 120, "positions_from_the_learned_potential_A": [[-1.05, 13.48, 7.53], [-0.75, 14.37, 8.75], [3.92, 7.58, 8.69], [0.82, 5.94, 9.29], [1.11, 2.04, 9.61], [-0.4, 10.09, 9.5], [-2.84, 9.31, 9.5], [-1.32, 8.71, 9.73], [-1.63, 13.92, 10.11], [1.57, 3.47, 9.95], [1.78, 5.12, 10.24], [3.79, 8.3, 11.28], [1.32, 5.32, 11.77], [-0.97, 8.78, 12.81], [-1.3, 10.36, 12.82], [-4.38, 8.53, 13.25], [0.96, 4.87, 13.26], [-0.57, 12.84, 13.35], [1.91, 3.65, 13.72], [-1.51, 11.62, 13.82], [3.05, 7.95, 13.83], [1.17, 6.13, 14.24], [1.51, 7.71, 14.26], [-1.17, 11.14, 15.32], [1.3, 8.24, 15.77], [-0.96, 11.68, 16.83], [-1.3, 13.25, 16.85], [0.57, 2.98, 17.26], [0.96, 7.77, 17.27], [-0.57, 15.74, 17.36], [1.91, 6.55, 17.74], [3.44, 6.06, 17.83], [-1.91, 10.85, 17.84], [-3.78, 9.03, 18.25], [-3.44, 10.61, 18.28], [-1.17, 14.05, 19.34], [1.3, 2.69, 19.78], [-0.96, 14.58, 20.84], [3.65, 7.7, 20.87], [0.57, 5.88, 21.28], [0.96, 2.21, 21.29], [-0.57, 10.18, 21.38], [-3.05, 9.45, 21.75], [-1.51, 8.96, 21.85], [3.05, 5.29, 21.86], [1.18, 3.47, 22.3], [1.51, 5.05, 22.27], [-1.13, 8.53, 23.35], [1.31, 5.54, 23.81], [-0.69, 8.74, 24.87], [-0.81, 10.4, 25.15], [-4.13, 8.42, 24.98], [1.16, 5.07, 25.33], [-0.39, 13.05, 25.59], [2.08, 3.69, 25.54], [-1.35, 11.81, 25.47], [3.3, 7.9, 25.85], [1.5, 6.17, 26.4], [1.74, 7.84, 26.4], [-3.61, 8.85, 27.56], [-1.05, 5.02, 7.53], [-0.75, 5.91, 8.75], [-1.03, 7.58, 8.69], [0.82, 14.4, 9.29], [1.11, 10.5, 9.61], [-0.4, 1.63, 9.5], [2.12, 9.31, 9.5], [3.64, 8.71, 9.73], [-1.63, 5.47, 10.11], [1.57, 11.93, 9.95], [1.78, 13.58, 10.24], [-1.16, 8.3, 11.28], [1.32, 13.77, 11.77], [3.99, 8.78, 12.81], [3.65, 10.36, 12.82], [0.57, 8.53, 13.25], [0.96, 13.33, 13.26], [-0.57, 4.38, 13.35], [1.91, 12.1, 13.72], [-1.51, 3.16, 13.82], [-1.91, 7.95, 13.83], [1.17, 14.59, 14.24], [-3.44, 7.71, 14.26], [-1.17, 2.69, 15.32], [-3.65, 8.24, 15.77], [-0.96, 3.22, 16.83], [-1.3, 4.8, 16.85], [0.57, 11.44, 17.26], [-3.99, 7.77, 17.27], [-0.57, 7.28, 17.36], [-3.05, 6.55, 17.74], [-1.51, 6.06, 17.83], [3.05, 10.85, 17.84], [1.17, 9.03, 18.25], [1.51, 10.61, 18.28], [-1.17, 5.59, 19.34], [1.3, 11.14, 19.78], [-0.96, 6.12, 20.84], [-1.3, 7.7, 20.87], [0.57, 14.34, 21.28], [0.96, 10.67, 21.29], [-0.57, 1.73, 21.38], [1.91, 9.45, 21.75], [3.44, 8.96, 21.85], [-1.91, 5.29, 21.86], [1.18, 11.93, 22.3], [1.51, 13.51, 22.28], [3.76, 8.51, 23.35], [1.33, 14.0, 23.82], [4.22, 8.73, 24.86], [-0.99, 1.91, 25.17], [0.84, 8.34, 25.08], [1.14, 13.62, 25.36], [-0.37, 4.51, 25.59], [2.05, 12.25, 25.67], [-1.41, 3.35, 25.52], [-1.68, 7.99, 25.85], [-3.53, 6.31, 26.4], [-3.26, 7.98, 26.34], [1.42, 8.58, 27.7], [3.11, 7.47, 52.95], [-0.19, 15.0, 51.19], [3.11, 7.47, 49.43], [-0.19, 15.0, 46.42], [3.12, 5.61, 44.67], [1.47, 6.54, 42.91], [3.12, 5.61, 39.84], [3.12, 7.49, 38.08], [3.12, 5.6, 36.32], [3.11, 7.49, 33.31], [-0.19, 15.01, 31.57], [3.13, 7.49, 29.82], [-0.19, 13.11, 52.95], [1.46, 12.18, 51.19], [-0.19, 13.11, 49.43], [1.47, 12.18, 46.42], [-0.18, 11.25, 44.67], [-1.84, 12.18, 42.91], [-0.19, 11.25, 39.84], [-0.18, 13.13, 38.08], [-0.18, 11.24, 36.32], [-0.19, 13.12, 33.32], [1.47, 12.2, 31.56], [-0.18, 13.13, 29.78], [1.46, 10.29, 52.95], [3.11, 9.36, 51.19], [1.46, 10.29, 49.43], [3.12, 9.37, 46.42], [1.47, 8.43, 44.67], [-0.18, 9.36, 42.91], [1.47, 8.43, 39.84], [1.47, 10.31, 38.08], [1.47, 8.42, 36.32], [1.47, 10.31, 33.31], [3.12, 9.38, 31.55], [1.47, 10.32, 29.83], [-0.19, 1.84, 52.95], [-3.49, 9.36, 51.19], [-0.19, 1.83, 49.43], [-3.49, 9.37, 46.42], [4.77, 8.43, 44.67], [3.12, 9.36, 42.91], [4.77, 8.43, 39.84], [-0.18, 1.85, 38.08], [4.77, 8.42, 36.32], [-0.18, 1.85, 33.31], [-3.49, 9.37, 31.55], [-0.18, 1.84, 29.79], [-3.49, 7.47, 52.95], [-1.84, 6.54, 51.19], [-3.49, 7.47, 49.43], [-1.84, 6.55, 46.42], [1.47, 14.07, 44.67], [-0.18, 15.0, 42.91], [1.47, 14.06, 39.84], [-3.49, 7.49, 38.08], [1.47, 14.06, 36.32], [-3.49, 7.49, 33.32], [-1.83, 6.55, 31.57], [-3.49, 7.47, 29.87], [-1.84, 4.66, 52.95], [-0.19, 3.72, 51.19], [-1.84, 4.65, 49.43], [-0.19, 3.73, 46.42], [3.12, 11.25, 44.67], [1.47, 12.18, 42.91], [3.12, 11.25, 39.84], [-1.84, 4.67, 38.08], [3.12, 11.24, 36.32], [-1.83, 4.66, 33.32], [-0.18, 3.73, 31.54], [-1.84, 4.67, 29.78], [1.46, 4.66, 52.95], [-1.84, 12.18, 51.19], [1.46, 4.65, 49.43], [-1.84, 12.18, 46.42], [1.47, 2.79, 44.67], [-0.18, 3.73, 42.91], [1.47, 2.79, 39.84], [1.47, 4.67, 38.08], [1.47, 2.79, 36.32], [1.47, 4.67, 33.3], [-1.84, 12.19, 31.54], [1.47, 4.67, 29.77], [-1.84, 10.29, 52.95], [-0.19, 9.36, 51.19], [-1.84, 10.29, 49.43], [-0.19, 9.37, 46.42], [-1.84, 8.43, 44.67], [-3.49, 9.36, 42.91], [-1.84, 8.43, 39.84], [-1.84, 10.31, 38.08], [-1.84, 8.42, 36.32], [-1.84, 10.31, 33.31], [-0.18, 9.38, 31.55], [-1.84, 10.3, 29.78], [-0.19, 7.47, 52.95], [1.46, 6.54, 51.19], [-0.19, 7.47, 49.43], [1.47, 6.55, 46.42], [-0.18, 5.61, 44.67], [-1.84, 6.54, 42.91], [-0.19, 5.61, 39.84], [-0.18, 7.49, 38.08], [-0.18, 5.6, 36.32], [-0.18, 7.49, 33.31], [1.47, 6.56, 31.54], [-0.19, 7.49, 29.82]], "relaxed_positions_A": [[-1.05, 13.48, 7.53], [-0.75, 14.37, 8.75], [3.92, 7.58, 8.69], [0.82, 5.94, 9.29], [1.11, 2.04, 9.61], [-0.4, 10.09, 9.5], [-2.84, 9.31, 9.5], [-1.32, 8.71, 9.73], [-1.63, 13.92, 10.11], [1.57, 3.47, 9.95], [1.78, 5.12, 10.24], [3.79, 8.3, 11.28], [1.32, 5.32, 11.77], [-0.97, 8.78, 12.81], [-1.3, 10.36, 12.82], [-4.38, 8.53, 13.25], [0.96, 4.87, 13.26], [-0.57, 12.84, 13.35], [1.91, 3.65, 13.72], [-1.51, 11.62, 13.82], [3.05, 7.95, 13.83], [1.17, 6.13, 14.24], [1.51, 7.71, 14.26], [-1.17, 11.14, 15.32], [1.3, 8.24, 15.77], [-0.96, 11.68, 16.83], [-1.3, 13.25, 16.85], [0.57, 2.98, 17.26], [0.96, 7.77, 17.27], [-0.57, 15.74, 17.36], [1.91, 6.55, 17.74], [3.44, 6.06, 17.83], [-1.91, 10.85, 17.84], [-3.78, 9.03, 18.25], [-3.44, 10.61, 18.28], [-1.17, 14.05, 19.34], [1.3, 2.69, 19.78], [-0.96, 14.58, 20.84], [3.65, 7.7, 20.87], [0.57, 5.88, 21.28], [0.96, 2.21, 21.29], [-0.57, 10.18, 21.38], [-3.05, 9.45, 21.75], [-1.51, 8.96, 21.85], [3.05, 5.29, 21.86], [1.19, 3.47, 22.27], [1.51, 5.05, 22.29], [-1.13, 8.52, 23.33], [1.31, 5.52, 23.82], [-0.65, 8.72, 24.85], [-0.79, 10.38, 25.12], [-4.11, 8.46, 24.93], [1.16, 5.04, 25.36], [-0.32, 13.01, 25.61], [2.14, 3.7, 25.52], [-1.29, 11.8, 25.46], [3.34, 7.95, 25.83], [1.57, 6.18, 26.38], [1.77, 7.84, 26.32], [-3.55, 8.92, 27.49], [-1.05, 5.02, 7.53], [-0.75, 5.91, 8.75], [-1.03, 7.58, 8.69], [0.82, 14.4, 9.29], [1.11, 10.5, 9.61], [-0.4, 1.63, 9.5], [2.12, 9.31, 9.5], [3.64, 8.71, 9.73], [-1.63, 5.47, 10.11], [1.57, 11.93, 9.95], [1.78, 13.58, 10.24], [-1.16, 8.3, 11.28], [1.32, 13.77, 11.77], [3.99, 8.78, 12.81], [3.65, 10.36, 12.82], [0.57, 8.53, 13.25], [0.96, 13.33, 13.26], [-0.57, 4.38, 13.35], [1.91, 12.1, 13.72], [-1.51, 3.16, 13.82], [-1.91, 7.95, 13.83], [1.17, 14.59, 14.24], [-3.44, 7.71, 14.26], [-1.17, 2.69, 15.32], [-3.65, 8.24, 15.77], [-0.96, 3.22, 16.83], [-1.3, 4.8, 16.85], [0.57, 11.44, 17.26], [-3.99, 7.77, 17.27], [-0.57, 7.28, 17.36], [-3.05, 6.55, 17.74], [-1.51, 6.06, 17.83], [3.05, 10.85, 17.84], [1.17, 9.03, 18.25], [1.51, 10.61, 18.28], [-1.17, 5.59, 19.34], [1.3, 11.14, 19.78], [-0.96, 6.12, 20.84], [-1.3, 7.7, 20.87], [0.57, 14.34, 21.28], [0.96, 10.67, 21.29], [-0.57, 1.73, 21.38], [1.91, 9.45, 21.75], [3.44, 8.96, 21.85], [-1.91, 5.29, 21.86], [1.15, 11.94, 22.27], [1.51, 13.52, 22.31], [3.78, 8.48, 23.32], [1.32, 14.01, 23.83], [4.24, 8.82, 24.84], [-1.0, 1.97, 25.04], [0.87, 8.3, 24.98], [1.22, 13.6, 25.4], [-0.33, 4.48, 25.63], [2.13, 12.29, 25.7], [-1.33, 3.25, 25.95], [-1.66, 7.97, 25.82], [-3.54, 6.36, 26.39], [-3.25, 8.01, 26.28], [1.37, 8.63, 27.59], [3.12, 7.4, 52.92], [-0.19, 14.92, 51.16], [3.12, 7.4, 49.4], [-0.18, 14.93, 46.4], [3.12, 5.54, 44.64], [1.47, 6.47, 42.88], [3.12, 5.53, 39.81], [3.12, 7.42, 38.05], [3.12, 5.53, 36.29], [3.11, 7.43, 33.22], [-0.19, 14.94, 31.48], [3.13, 7.43, 29.73], [-0.19, 13.04, 52.92], [1.47, 12.1, 51.16], [-0.19, 13.04, 49.4], [1.47, 12.11, 46.4], [-0.18, 11.18, 44.64], [-1.83, 12.11, 42.88], [-0.18, 11.17, 39.81], [-0.18, 13.06, 38.05], [-0.18, 11.17, 36.29], [-0.19, 13.06, 33.23], [1.47, 12.13, 31.47], [-0.18, 13.07, 29.7], [1.46, 10.22, 52.92], [3.12, 9.28, 51.16], [1.47, 10.22, 49.4], [3.12, 9.29, 46.4], [1.47, 8.36, 44.64], [-0.18, 9.29, 42.88], [1.47, 8.35, 39.81], [1.47, 10.24, 38.05], [1.47, 8.35, 36.29], [1.47, 10.24, 33.23], [3.12, 9.31, 31.46], [1.47, 10.27, 29.76], [-0.19, 1.76, 52.92], [-3.49, 9.28, 51.16], [-0.19, 1.76, 49.4], [-3.48, 9.29, 46.4], [4.77, 8.36, 44.64], [3.12, 9.29, 42.88], [4.77, 8.35, 39.81], [-0.18, 1.78, 38.05], [4.77, 8.35, 36.29], [-0.18, 1.79, 33.22], [-3.48, 9.31, 31.46], [-0.18, 1.78, 29.71], [-3.49, 7.4, 52.92], [-1.84, 6.47, 51.16], [-3.49, 7.4, 49.4], [-1.83, 6.47, 46.4], [1.47, 14.0, 44.64], [-0.18, 14.93, 42.88], [1.47, 13.99, 39.81], [-3.48, 7.42, 38.05], [1.47, 13.99, 36.29], [-3.48, 7.43, 33.23], [-1.83, 6.49, 31.48], [-3.48, 7.41, 29.78], [-1.84, 4.58, 52.92], [-0.19, 3.65, 51.16], [-1.84, 4.58, 49.4], [-0.18, 3.65, 46.4], [3.12, 11.18, 44.64], [1.47, 12.11, 42.88], [3.12, 11.17, 39.81], [-1.83, 4.6, 38.05], [3.12, 11.17, 36.29], [-1.82, 4.6, 33.23], [-0.18, 3.67, 31.45], [-1.83, 4.61, 29.7], [1.46, 4.58, 52.92], [-1.84, 12.1, 51.16], [1.47, 4.58, 49.4], [-1.83, 12.11, 46.4], [1.47, 2.72, 44.64], [-0.18, 3.65, 42.88], [1.47, 2.71, 39.81], [1.47, 4.6, 38.05], [1.47, 2.71, 36.29], [1.47, 4.61, 33.21], [-1.83, 12.13, 31.45], [1.47, 4.61, 29.69], [-1.84, 10.22, 52.92], [-0.19, 9.28, 51.16], [-1.84, 10.22, 49.4], [-0.18, 9.29, 46.4], [-1.83, 8.36, 44.64], [-3.48, 9.29, 42.88], [-1.83, 8.35, 39.81], [-1.83, 10.24, 38.05], [-1.83, 8.35, 36.29], [-1.83, 10.25, 33.22], [-0.18, 9.31, 31.46], [-1.83, 10.24, 29.71], [-0.19, 7.4, 52.92], [1.47, 6.47, 51.16], [-0.19, 7.4, 49.4], [1.47, 6.47, 46.4], [-0.18, 5.54, 44.64], [-1.83, 6.47, 42.88], [-0.18, 5.53, 39.81], [-0.18, 7.42, 38.05], [-0.18, 5.53, 36.29], [-0.17, 7.43, 33.22], [1.47, 6.49, 31.45], [-0.19, 7.43, 29.73]], "largest_force_eV_per_A": 0.077}, "notes_on_the_results": {"warnings": ["The slab of SiO₂ carries a field, by which its levels are put 0.46 eV higher at the interface than in its middle. The values are less sure for that.", "Alone, the slab of SiO₂ has states deep in its gap, as a face that isn't fully reconstructed does. Its bare levels, the dipole and the work may therefore be far from a real surface's, and so may the line-up where the crystals hardly bond.", "The joined cell has next to no gap in r²SCAN, so the offsets depend on how the states there are filled."]}, "run_times": ["structure search with the learned potential PET-MAD and D3 (228 atoms): 631 s on 16 vCPUs (AMD EPYC).", "r²SCAN+rVV10 potentials and edges of a bulk crystal in our DFT code, 2 runs (3 to 12 atoms): 4 to 5 s each on 16 vCPUs (AMD EPYC).", "HSE06 band edges of a bulk crystal in our DFT code, 2 runs (3 to 12 atoms): 8 to 15 s each on 16 vCPUs (AMD EPYC, Intel Xeon).", "r²SCAN+rVV10 relaxation of a slab in our DFT code, 4 runs (108 to 228 atoms): 76 to 3,925 s each on 16 vCPUs (AMD EPYC, Intel Xeon).", "r²SCAN+rVV10 single point of a slab in our DFT code (228 atoms): 776 s on 60 vCPUs (Intel Xeon).", "r²SCAN+rVV10 single point of a slab in our DFT code, 2 runs (108 to 120 atoms): 191 to 282 s each on 16 vCPUs (AMD EPYC, Intel Xeon)."]}